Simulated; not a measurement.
{"series": "Wet etching by water, helped by HF, with 3 further water molecules: Si–Cl, with OH or OSiH₃ on the centre", "what_changes": "the number of OSiH₃ groups on the centre", "about": "These values are gathered from the members' own records, and the series may have further members that aren't given here. A pair of members is compared in the methods that have both. The methods disagree on it if two put it in opposite orders, each by more than any stated margin, and it's otherwise too close to tell if one is within that margin. Signs are counted likewise. A percentage is null where the mean size is within the margin. Agreement between methods doesn't show that they're right.", "quantities": [{"quantity": "the free-energy barrier at 25 °C, in kJ/mol, as the largest rise from the separate reactants, their complex or an intermediate", "methods_and_checks": ["Each cluster is a free molecule, whose name gives the bond that breaks after a dash, or as atoms 1 and 2 of its SMILES, and one step's rate isn't a film's etch rate. The functionals' values are def2-TZVPD single points by PySCF 2.15.1, in SMD water unless another continuum is named, on B3LYP-D4's structures, which a learned potential proposed, and with B3LYP-D4's vibrations. Any CCSD(T) is Psi4 1.11's DLPNO, with MP2's correction to the basis limit and ωB97M-V's solvation. The separate reactants are the cluster alone, and the etchant with its waters, each at 1 mol/L but for water, which is pure. Every method's barrier is along the path whose top is the lowest found by ωB97M-V, though it may start from a minimum beside that path, and every method's highest free energy is on that same path, which needn't be the lowest by the other methods. These calculations missed their check against measurements. ωB97M-V's barriers are 13 kJ/mol (17%) off on average for molecules in water, and order 49 of 53 clearly different pairs rightly, but its differences are about as far off as the measured ones are large. Against films' etch rates it's 27 kJ/mol (30%) off for Si, Ge and their compounds, and 44 (54%) too low for metals' oxides. It orders only 24 of 35 clear pairs of films rightly, and wrongly makes nitride faster than silica in dilute HF, and Ge slower than Si in H₂O₂.", "Water's own path also runs in such a bath, so a barrier above water's doesn't mean that this etchant slows the step."], "members": [{"member": "Si(OH)₃–Cl", "note": "Direct.", "ωB97M-V": 51.3, "PBE0-D3(BJ)": 53.9, "r²SCAN-D4": 47.8, "LC-ωPBE-D3(BJ)": 56.0, "CCSD(T)": 58.1, "ωB97M-V in C-PCM": 52.9}, {"member": "Si(OSiH₃)(OH)₂–Cl", "note": "Associative.", "ωB97M-V": 45.1, "PBE0-D3(BJ)": 50.4, "r²SCAN-D4": 41.6, "LC-ωPBE-D3(BJ)": 50.8, "CCSD(T)": 54.8, "ωB97M-V in C-PCM": 51.5}, {"member": "Si(OSiH₃)₂(OH)–Cl", "note": "Associative.", "ωB97M-V": 47.0, "PBE0-D3(BJ)": 51.6, "r²SCAN-D4": 43.4, "LC-ωPBE-D3(BJ)": 52.0, "ωB97M-V in C-PCM": 55.0}, {"member": "Si(OSiH₃)₃–Cl", "note": "Associative.", "ωB97M-V": 54.1, "PBE0-D3(BJ)": 62.6, "r²SCAN-D4": 56.9, "LC-ωPBE-D3(BJ)": 61.1, "ωB97M-V in C-PCM": 58.8}], "agreement": {"margin": 4.0, "all methods": {"on_each_member's_sign": {"agree": 4, "disagree": 0}, "on_each_pair's_order": {"agree": 1, "disagree": 0, "too_close_to_tell": 5}}, "PBE0-D3(BJ) against ωB97M-V": {"on_each_member's_sign": {"agree": 4, "disagree": 0}, "on_each_pair's_order": {"agree": 2, "disagree": 0, "too_close_to_tell": 4}, "mean_difference": 5.25, "mean_absolute_difference_as_percent_of_the_mean_size": 10.6, "mean_absolute_difference_in_changes_between_members_as_percent_of_their_mean_size": 58.8}, "r²SCAN-D4 against ωB97M-V": {"on_each_member's_sign": {"agree": 4, "disagree": 0}, "on_each_pair's_order": {"agree": 4, "disagree": 0, "too_close_to_tell": 2}, "mean_difference": -1.95, "mean_absolute_difference_as_percent_of_the_mean_size": 6.8, "mean_absolute_difference_in_changes_between_members_as_percent_of_their_mean_size": 61.3}, "LC-ωPBE-D3(BJ) against ωB97M-V": {"on_each_member's_sign": {"agree": 4, "disagree": 0}, "on_each_pair's_order": {"agree": 3, "disagree": 0, "too_close_to_tell": 3}, "mean_difference": 5.6, "mean_absolute_difference_as_percent_of_the_mean_size": 11.3, "mean_absolute_difference_in_changes_between_members_as_percent_of_their_mean_size": 24.3}, "ωB97M-V in C-PCM against ωB97M-V": {"on_each_member's_sign": {"agree": 4, "disagree": 0}, "on_each_pair's_order": {"agree": 1, "disagree": 0, "too_close_to_tell": 5}, "mean_difference": 5.17, "mean_absolute_difference_as_percent_of_the_mean_size": 10.5, "mean_absolute_difference_in_changes_between_members_as_percent_of_their_mean_size": 66.8}, "CCSD(T) against ωB97M-V": {"on_each_member's_sign": {"agree": 2, "disagree": 0}, "on_each_pair's_order": {"agree": 0, "disagree": 0, "too_close_to_tell": 1}, "mean_difference": 8.25, "mean_absolute_difference_as_percent_of_the_mean_size": 17.1, "mean_absolute_difference_in_changes_between_members_as_percent_of_their_mean_size": 46.8}}}, {"quantity": "the path's highest free energy above the separate reactants at 25 °C, in kJ/mol", "methods_and_checks": ["Each cluster is a free molecule, whose name gives the bond that breaks after a dash, or as atoms 1 and 2 of its SMILES, and one step's rate isn't a film's etch rate. The functionals' values are def2-TZVPD single points by PySCF 2.15.1, in SMD water unless another continuum is named, on B3LYP-D4's structures, which a learned potential proposed, and with B3LYP-D4's vibrations. Any CCSD(T) is Psi4 1.11's DLPNO, with MP2's correction to the basis limit and ωB97M-V's solvation. The separate reactants are the cluster alone, and the etchant with its waters, each at 1 mol/L but for water, which is pure. Every method's barrier is along the path whose top is the lowest found by ωB97M-V, though it may start from a minimum beside that path, and every method's highest free energy is on that same path, which needn't be the lowest by the other methods. These calculations missed their check against measurements. ωB97M-V's barriers are 13 kJ/mol (17%) off on average for molecules in water, and order 49 of 53 clearly different pairs rightly, but its differences are about as far off as the measured ones are large. Against films' etch rates it's 27 kJ/mol (30%) off for Si, Ge and their compounds, and 44 (54%) too low for metals' oxides. It orders only 24 of 35 clear pairs of films rightly, and wrongly makes nitride faster than silica in dilute HF, and Ge slower than Si in H₂O₂.", "Water's own path also runs in such a bath, so a barrier above water's doesn't mean that this etchant slows the step."], "members": [{"member": "Si(OH)₃–Cl", "ωB97M-V": 51.3, "PBE0-D3(BJ)": 53.9, "r²SCAN-D4": 47.8, "LC-ωPBE-D3(BJ)": 56.0, "CCSD(T)": 58.1, "ωB97M-V in C-PCM": 52.9}, {"member": "Si(OSiH₃)(OH)₂–Cl", "ωB97M-V": 45.1, "PBE0-D3(BJ)": 50.4, "r²SCAN-D4": 41.6, "LC-ωPBE-D3(BJ)": 50.8, "CCSD(T)": 54.8, "ωB97M-V in C-PCM": 51.5}, {"member": "Si(OSiH₃)₂(OH)–Cl", "ωB97M-V": 47.0, "PBE0-D3(BJ)": 51.6, "r²SCAN-D4": 43.4, "LC-ωPBE-D3(BJ)": 52.0, "ωB97M-V in C-PCM": 55.0}, {"member": "Si(OSiH₃)₃–Cl", "ωB97M-V": 54.1, "PBE0-D3(BJ)": 62.6, "r²SCAN-D4": 56.9, "LC-ωPBE-D3(BJ)": 61.1, "ωB97M-V in C-PCM": 58.8}], "agreement": {"margin": 4.0, "all methods": {"on_each_member's_sign": {"agree": 4, "disagree": 0}, "on_each_pair's_order": {"agree": 1, "disagree": 0, "too_close_to_tell": 5}}, "PBE0-D3(BJ) against ωB97M-V": {"on_each_member's_sign": {"agree": 4, "disagree": 0}, "on_each_pair's_order": {"agree": 2, "disagree": 0, "too_close_to_tell": 4}, "mean_difference": 5.25, "mean_absolute_difference_as_percent_of_the_mean_size": 10.6, "mean_absolute_difference_in_changes_between_members_as_percent_of_their_mean_size": 58.8}, "r²SCAN-D4 against ωB97M-V": {"on_each_member's_sign": {"agree": 4, "disagree": 0}, "on_each_pair's_order": {"agree": 4, "disagree": 0, "too_close_to_tell": 2}, "mean_difference": -1.95, "mean_absolute_difference_as_percent_of_the_mean_size": 6.8, "mean_absolute_difference_in_changes_between_members_as_percent_of_their_mean_size": 61.3}, "LC-ωPBE-D3(BJ) against ωB97M-V": {"on_each_member's_sign": {"agree": 4, "disagree": 0}, "on_each_pair's_order": {"agree": 3, "disagree": 0, "too_close_to_tell": 3}, "mean_difference": 5.6, "mean_absolute_difference_as_percent_of_the_mean_size": 11.3, "mean_absolute_difference_in_changes_between_members_as_percent_of_their_mean_size": 24.3}, "ωB97M-V in C-PCM against ωB97M-V": {"on_each_member's_sign": {"agree": 4, "disagree": 0}, "on_each_pair's_order": {"agree": 1, "disagree": 0, "too_close_to_tell": 5}, "mean_difference": 5.17, "mean_absolute_difference_as_percent_of_the_mean_size": 10.5, "mean_absolute_difference_in_changes_between_members_as_percent_of_their_mean_size": 66.8}, "CCSD(T) against ωB97M-V": {"on_each_member's_sign": {"agree": 2, "disagree": 0}, "on_each_pair's_order": {"agree": 0, "disagree": 0, "too_close_to_tell": 1}, "mean_difference": 8.25, "mean_absolute_difference_as_percent_of_the_mean_size": 17.1, "mean_absolute_difference_in_changes_between_members_as_percent_of_their_mean_size": 46.8}}}]}